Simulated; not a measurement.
{"formula": "Zn4SiS6", "space_group": "Cc", "property": "effective masses", "method": {"name": "r²SCAN without spin–orbit coupling or phonons, as the bare bands' conductivity masses, averaged over each edge's carriers at 300 K", "program": "The DFT code and BoltzTraP2 26.3.1", "known_error": "In our tests against HSE06 with spin–orbit coupling, r²SCAN's mean masses were 8% off for the electrons of 12 semiconductors and 13% off for the holes of nine, which were mostly too light."}, "notes": ["A carrier's mass is the harmonic mean over directions.", "The distance to the next band is the least at one k-point, among the states within 0.1 eV of the edge.", "The remaining notes are on the crystal's structure and ground state.", "The gap in r²SCAN is typically 20 to 30% too narrow, by our tests."], "structure": {"cell": {"a": 11.678, "b": 6.756, "c": 11.667, "beta": 109.53}, "sites": [["Zn", "4a", 0, 0.0702, 0], ["Zn", "4a", 0.1411, 0.283, 0.3446], ["Zn", "4a", 0.3298, 0.3998, 0.6945], ["Zn", "4a", 0.3453, 0.1044, 0.0024], ["Si", "4a", 0.0763, 0.232, 0.7571], ["S", "4a", 0.1334, 0.487, 0.688], ["S", "4a", 0.1407, 0.0246, 0.1996], ["S", "4a", 0.1461, 0.252, 0.9468], ["S", "4a", 0.3281, 0.2462, 0.5088], ["S", "4a", 0.3863, 0.2581, 0.1949], ["S", "4a", 0.4537, 0.2734, 0.8856]], "relaxed_in": "r²SCAN", "starting_structure": "a guess, made by putting other elements into another crystal's structure, and relaxing or resizing it with learned potentials"}, "values": {"electron_mass_mₑ": 0.28, "electron_masses_by_direction_mₑ": {"at 9° from [10−1]": 0.27, "across that direction": 0.29}, "electron_density_of_states_mass_mₑ": 0.27, "effective_density_of_conduction_states_at_300_K_per_cm3": 3.6e+18, "conduction_bottom_at": "Γ", "distance_to_the_next_conduction_band_eV": 0.99, "hole_mass_mₑ": 0.96, "hole_masses_by_direction_mₑ": {"at 9° from a": 0.55, "along b": 1.2, "at 9° from the normal to the ab plane": 2.1}, "hole_density_of_states_mass_mₑ": 1.0, "effective_density_of_valence_states_at_300_K_per_cm3": 2.5e+19, "valence_top_at": "Γ", "distance_to_the_next_valence_band_eV": 0.03}, "ground_state": {"method": "r²SCAN", "program": "dft", "energy_above_hull_meV_per_atom": 70, "magnetic_order": "none"}, "run_times": {"this_property": ["r²SCAN single point with band energies, 6 runs (22 atoms, 24 k-points): from 13 s (bands at 34 k-points) to 84 s (bands at 320 k-points) on 16 vCPUs (AMD EPYC), summing to 4.7 min.", "BoltzTraP2, band interpolation and Boltzmann transport (22 atoms, 7 bands, 642 irreducible k-points): 18 s on 4 vCPUs (AMD EPYC).", "Together these used 77 vCPU-minutes."]}}